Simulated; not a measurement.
{"title": "Ordered monolayers of R–COOH (R = 1H,1H,2H,2H-perfluorodecyl) on bare tetragonal SrTiO₃(001), TiO₂-ended", "method": "Plane-wave PAW DFT in VASP 6.6.1, at 0 K with no vibrations. rev-vdW-DF2 relaxed the structures, and r²SCAN+rVV10, optB88-vdW and BEEF-vdW are single points on those. The three vdW-DFs use VASP's recommended PAW datasets at 500 eV, and r²SCAN+rVV10 harder ones at 600 eV. The single points have real-space projectors, a dipole correction and on a metal a finer mesh of k-points than the relaxations. Smearing is Gaussian, of 0.15 eV on a metal and otherwise 0.03, and energies are extrapolated to none. At each density, rigid molecules with extended chains were packed from random starts, the learned potential PET-MAD-S with D3 relaxed and varied the best of those, and DFT relaxed the lowest few. The free molecule is the lowest of up to four conformers, with its chain extended. A second search on the potential began from the lowest arrangements of the heads and their protons that it had found with ethyl tails.", "known_errors": "This kind of calculation missed our marks against measured monolayers, each of which was compared at its measured density, or else at the one with the lowest energy per molecule. For 33 layers the change of work function was off by 0.5 to 0.6 eV (69 to 87%, by the functional), mostly too negative, which is about as poor as guessing one value. Only 8 of those were measured from a clean face, and there rev-vdW-DF2 was off by 0.4 eV (56%). The tilts of 22 were off by 23° (109%), mostly too large. The thicknesses of 13 were off by 18%, and the densities of 18 by 19%, both mostly too small. The energies are unchecked. A second, harder search of 55 random layers found a packing over 0.1 eV lower for 3 of them, by up to 0.3 eV (16%). It moved their changes of work function, which depend strongly on the packing, by about 0.14 eV (12%) on average, and by up to 1.6 eV. Finer k-points moved 16 layers' energies by at most 0.02 eV (0.3% on average). The layer is a perfect crystal with at most three molecules in its cell, on a flat face. So small a cell can space the heads unevenly, which overstates a layer's crowding. A real layer has disordered chains, domains and pinholes, and may rebuild the face, as thiolates do on Cu, Ag and Au by binding adatoms. The search started from the stated form of the head, with acidic protons free to move, so another form may be lower. No barrier to forming the layer, or to its falling apart, was calculated. The energies leave out the entropy that a gas loses on binding, and any solvent, so they don't by themselves say which density forms. ", "face": {"name": "bare tetragonal SrTiO₃(001), TiO₂-ended", "made": "The slab was cut from the bulk crystal, with 5 planes, of which the lowest 2 are held. Its back is bare and relaxed. It keeps the lattice constants of r²SCAN+rVV10, and was relaxed again in each layer's own cell.", "caveat": "This slab is the plain cut of the crystal's low-temperature form, and leaves out any reconstruction of the real face."}, "molecule": {"formula": "C₁₁H₅F₁₇O₂", "smiles": "OC(=O)CCC(F)(F)C(F)(F)C(F)(F)C(F)(F)C(F)(F)C(F)(F)C(F)(F)C(F)(F)F", "R": "1H,1H,2H,2H-perfluorodecyl"}, "equation": "R–COOH → RCOO* + H*", "notation": "* marks what is on the face, and a negative energy is downhill from the clean face and the gas. The H* is on one of the face's anions. A tilt is from the face's normal, and the thickness runs from the clean face's highest atom to each molecule's highest, both other than H, and is averaged over the cell's molecules. The change of work function is that of the vacuum level over the face, against that under the slab. It leaves out band bending.", "layers": [{"molecules_per_nm²": 3.3, "area_per_molecule_Å²": 30.3, "molecules_in_the_cell": 1, "k_points": "3×3", "energy_of_the_equation_per_molecule_eV": {"rev-vdW-DF2": -2.76, "r²SCAN+rVV10": -3.15, "optB88-vdW": -3.33, "BEEF-vdW": -2.66}, "energy_per_area_in_rev-vdW-DF2_eV_per_nm²": -9.1, "change_of_work_function_eV": {"rev-vdW-DF2": 0.86, "r²SCAN+rVV10": 0.94, "optB88-vdW": 0.88, "BEEF-vdW": 0.95}, "tilt_of_each_tail_degrees": [30], "thickness_Å": 14.5, "gauche_bonds_within_the_cell's_tails": 0, "each_molecule's_bonds_to_the_face_Å": ["O–Ti 2.05, O–Ti 2.06"], "packings_relaxed_with_the_potential": 232, "DFT's_other_packings_above_it_eV_per_molecule": [0.03, 0.06, 0.09]}, {"molecules_per_nm²": 2.2, "area_per_molecule_Å²": 45.4, "molecules_in_the_cell": 2, "k_points": "2×2", "energy_of_the_equation_per_molecule_eV": {"rev-vdW-DF2": -2.69, "r²SCAN+rVV10": -3.12, "optB88-vdW": -3.25, "BEEF-vdW": -2.48}, "energy_per_area_in_rev-vdW-DF2_eV_per_nm²": -5.9, "change_of_work_function_eV": {"rev-vdW-DF2": -0.28, "r²SCAN+rVV10": -0.23, "optB88-vdW": -0.27, "BEEF-vdW": -0.21}, "tilt_of_each_tail_degrees": [56, 61], "thickness_Å": 10.6, "gauche_bonds_within_the_cell's_tails": 1, "each_molecule's_bonds_to_the_face_Å": ["O–Ti 2.06, O–Ti 2.07", "O–Ti 2.08, O–Ti 2.10, F–Ti 2.39"], "packings_relaxed_with_the_potential": 427, "DFT's_other_packings_above_it_eV_per_molecule": [0.06, 0.09]}, {"molecules_per_nm²": 1.65, "area_per_molecule_Å²": 60.6, "molecules_in_the_cell": 1, "k_points": "3×2", "energy_of_the_equation_per_molecule_eV": {"rev-vdW-DF2": -2.96, "r²SCAN+rVV10": -3.49, "optB88-vdW": -3.6, "BEEF-vdW": -2.66}, "energy_per_area_in_rev-vdW-DF2_eV_per_nm²": -4.9, "change_of_work_function_eV": {"rev-vdW-DF2": -0.67, "r²SCAN+rVV10": -0.63, "optB88-vdW": -0.67, "BEEF-vdW": -0.64}, "tilt_of_each_tail_degrees": [72], "thickness_Å": 8.5, "gauche_bonds_within_the_cell's_tails": 1, "each_molecule's_bonds_to_the_face_Å": ["O–Ti 2.06, O–Ti 2.08, F–Ti 2.59"], "packings_relaxed_with_the_potential": 236, "DFT's_other_packings_above_it_eV_per_molecule": [0.02]}], "between_the_densities": {"molecules_per_nm²_with_the_lowest_energy_per_molecule": {"rev-vdW-DF2": 1.65, "r²SCAN+rVV10": 1.65, "optB88-vdW": 1.65, "BEEF-vdW": 3.3}, "one_density_is_within_0.05_eV_of_the_lowest_in_every_method": true, "energy_of_each_added_molecule_eV": {"from 1.65 to 2.20 per nm²": {"rev-vdW-DF2": -1.9, "r²SCAN+rVV10": -2.0, "optB88-vdW": -2.2, "BEEF-vdW": -1.9}, "from 2.20 to 3.30 per nm²": {"rev-vdW-DF2": -2.9, "r²SCAN+rVV10": -3.2, "optB88-vdW": -3.5, "BEEF-vdW": -3.0}}, "note": "An added molecule's energy is a small difference between two layers, which magnifies their errors several times."}, "structure_of_one_layer": {"molecules_per_nm²": 3.3, "cell_Å": [[5.502, 0.0, 0.0], [0.0, 5.502, 0.0], [0.0, 0.0, 42.0]], "atoms_Å": ["Ti 2.75 2.67 1.09 held", "Ti 5.50 5.42 1.09 held", "O 1.37 1.44 1.02 held", "O 4.13 4.18 1.00 held", "O 4.11 1.43 1.01 held", "O 1.38 4.19 1.01 held", "Sr 5.50 2.71 2.84 held", "Sr 2.74 5.46 2.84 held", "O 2.76 2.79 2.94 held", "O 5.49 0.02 2.94 held", "Ti 5.47 5.51 4.94", "Ti 2.70 2.72 4.93", "O 4.11 4.17 5.04", "O 1.43 1.34 4.78", "O 1.36 4.10 4.92", "O 4.18 1.42 4.91", "Sr 2.70 5.54 6.81", "Sr 5.48 2.76 6.83", "O 0.18 0.15 6.88", "O 2.61 2.57 6.89", "Ti 2.75 2.91 8.82", "Ti 5.34 5.50 8.82", "O 1.58 1.17 9.26", "O 4.08 4.18 8.36", "O 4.27 1.42 8.78", "O 1.33 3.99 8.76", "O 3.39 -2.23 10.73", "C 4.48 -1.74 11.18", "O 5.01 -0.66 10.75", "C 5.20 -2.52 12.25", "C 6.14 -1.68 13.10", "C 6.76 -2.52 14.20", "F 7.60 -3.49 13.66", "F 5.78 -3.21 14.89", "C 7.59 -1.69 15.23", "F 8.71 -1.22 14.57", "F 6.85 -0.60 15.59", "C 8.04 -2.45 16.53", "F 6.92 -2.89 17.16", "F 8.79 -3.52 16.15", "C 8.86 -1.58 17.55", "F 9.99 -1.13 16.94", "F 8.09 -0.51 17.92", "C 9.27 -2.36 18.86", "F 8.14 -2.85 19.45", "F 10.07 -3.41 18.50", "C 10.03 -1.50 19.92", "F 11.17 -1.00 19.35", "F 9.24 -0.45 20.30", "C 10.45 -2.28 21.22", "F 9.33 -2.80 21.81", "F 11.28 -3.30 20.88", "C 11.18 -1.42 22.30", "F 12.30 -0.85 21.80", "F 11.52 -2.24 23.33", "F 10.37 -0.45 22.78", "H 5.75 -3.31 11.70", "H 4.44 -3.04 12.86", "H 5.60 -0.85 13.58", "H 6.95 -1.25 12.49", "H 2.19 0.56 9.72"]}, "run_times": ["rev-vdW-DF2 relaxation of a molecule in VASP, with the learned potential PET-MAD-S choosing the steps, 2 runs (35 atoms): 858 to 1,319 s each on 32 vCPUs (AMD EPYC).", "single points of a molecule in VASP, in rev-vdW-DF2, optB88-vdW, BEEF-vdW (35 atoms): 770 s on 32 vCPUs (Intel Xeon).", "single points of a molecule in VASP, in r²SCAN+rVV10 (35 atoms): 726 s on 32 vCPUs (AMD EPYC).", "search over packings with the learned potential PET-MAD-S and D3, 12 runs (37 to 87 atoms): 197 to 1,062 s each on 16 vCPUs (AMD EPYC, Intel Xeon).", "rev-vdW-DF2 relaxation in VASP, with the learned potential PET-MAD-S choosing the steps, 13 runs (52 to 148 atoms): 355 to 3,482 s each on 32 vCPUs (AMD EPYC, Intel Xeon).", "rev-vdW-DF2 relaxation in VASP, with the learned potential PET-MAD-S choosing the steps, 2 runs (26 atoms): 389 to 739 s each on 16 vCPUs (AMD EPYC).", "single points in VASP, in rev-vdW-DF2, optB88-vdW, BEEF-vdW, 5 runs (52 to 148 atoms): 472 to 3,525 s each on 32 vCPUs (AMD EPYC, Intel Xeon).", "single points in VASP, in r²SCAN+rVV10, 6 runs (26 to 148 atoms): 439 to 4,358 s each on 32 vCPUs (AMD EPYC, Intel Xeon).", "single points in VASP, in rev-vdW-DF2, with spin, 3 runs (61 to 148 atoms): 404 to 2,309 s each on 32 vCPUs (AMD EPYC).", "single points in VASP, in rev-vdW-DF2, optB88-vdW, BEEF-vdW (26 atoms): 370 s on 16 vCPUs (AMD EPYC).", "search over packings with the learned potential PET-MAD-S and D3, 6 runs (100 to 148 atoms): 933 to 2,239 s each on 32 vCPUs (AMD EPYC, Intel Xeon)."]}